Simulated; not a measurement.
{"formula": "Sr3GeO", "space_group": "Imma", "property": "quasiparticle band gap", "method": {"name": "G₀W₀ from r²SCAN, without phonons or spin–orbit coupling, but for the values that name the coupling", "program": "dft", "known_error": "In our tests on 25 oxides such as SnO₂, CaO and LaAlO₃, G₀W₀ from r²SCAN missed 12 measured band gaps by 0.4 eV on average, either way, and lay 0.3 above 13 edges of absorption."}, "notes": ["For the gap with spin–orbit coupling, each band edge is moved as the coupling moves it in r²SCAN.", "The DFT code gives the quasiparticle levels, and our own scripts extrapolate them in plane waves and k-points and interpolate them onto a denser mesh of k-points.", "The remaining notes are on the crystal's structure and ground state.", "A measured crystal that otherwise matches it is reported with a distortion to a lower symmetry, which the calculated one lacks."], "structure": {"cell": {"a": 7.086, "b": 10.046, "c": 7.129}, "sites": [["Sr", "4e", 0, 0.25, 0.061], ["Sr", "8g", 0.25, 0.5316, 0.25], ["Ge", "4e", 0, 0.25, 0.5044], ["O", "4a", 0, 0, 0]], "relaxed_in": "r²SCAN+rVV10", "starting_structure": "a guess, made by putting other elements into another crystal's structure, and relaxing or resizing it with learned potentials"}, "values": {"band_gap_eV": 0.84, "gap_type": "direct", "valence_top_at": "Γ", "conduction_bottom_at": "Γ", "least_direct_gap_eV": 0.84, "numerical_error_eV": 0.07, "quasiparticle_weight_at_valence_top": 0.72, "quasiparticle_weight_at_conduction_bottom": 0.73, "gap_between_the_same_states_in_r²SCAN_eV": 0.42, "gap_between_the_same_states_with_bare_exchange_eV": 4.6, "band_gap_with_spin_orbit_eV": 0.81, "least_direct_gap_with_spin_orbit_eV": 0.81}, "ground_state": {"method": "r²SCAN+rVV10", "program": "dft", "energy_above_hull_meV_per_atom": 0, "band_gap_eV": 0.4, "magnetic_order": "none"}, "notes_on_the_results": {"notes": ["G₀W₀ starts from r²SCAN without rVV10, whose gap on this structure is 0.42 eV.", "On 64 k-points, with the screening and the empty bands cut off at 100 eV, G₀W₀'s gap is an unconverged 0.67 eV. Extrapolating the mesh, from 27 and 64 points, changes that by +0.06 eV. Extrapolating the basis, by runs with harder PAW files and cutoffs of up to 260 eV on a coarser mesh, and by a remainder that is fitted to higher cutoffs in small cells, changes it by +0.10 eV. The numerical error is about ±0.07 eV, mostly from the k-mesh."]}, "run_times": {"this_property": ["G₀W₀@r²SCAN quasiparticle energies with their ground state, 4 runs (10 atoms): from 13 s (4 k-points, 626 bands, 100 eV screening cutoff) to 59 s (4 k-points, 1,271 bands, 165 eV screening cutoff) on 4 vCPUs, summing to 2.3 min.", "G₀W₀@r²SCAN quasiparticle energies with their ground state, 2 runs (10 atoms): 41 s (4×4×4 k-mesh, 626 bands, 100 eV screening cutoff) and 70 s (4 k-points, 2,466 bands, 260 eV screening cutoff) on 16 vCPUs (AMD EPYC).", "r²SCAN+rVV10 single point with band energies (10 atoms, 108 k-points, bands at 16 k-points): 13 s on 4 vCPUs (AMD EPYC).", "r²SCAN single point, 2 runs (10 atoms): 5 s (48 k-points) and 22 s (144 k-points) on 4 vCPUs.", "r²SCAN single point with band energies (10 atoms, 108 k-points, bands at 98 k-points): 10 s on 16 vCPUs (AMD EPYC).", "r²SCAN single point with band energies (10 atoms, 108 k-points, bands at 5 k-points): 16 s on 4 vCPUs (Intel Xeon).", "r²SCAN+SOC single point with band energies (10 atoms, 4×4×4 k-mesh, with a search for the band edges over many further k-points): 10 s on 16 vCPUs (AMD EPYC).", "Together these used 48 vCPU-minutes."]}}